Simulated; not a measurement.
{"film": "amorphous Ga–Sn oxide (Ga:Sn = 1:1)", "defect": "an oxygen vacancy", "series": "Oxygen vacancies in amorphous Ga–Sn oxide (Ga:Sn = 1:1), from site to site", "method": "Plane-wave PAW DFT in our DFT code, at the one k-point (¼, ¼, ¼) and at the film's own fixed lattice. r²SCAN found the structures, with the middle of a smooth cutoff at 330 eV in the searches and then at 540 eV. HSE06, DD-PBE0 and HISS are single points at those structures, at 510 eV. DD-PBE0 has 1/ε∞ = 0.279 of exact exchange, by the film's calculated ε∞, and HISS is a double range-separated hybrid. An even number of electrons was relaxed without spin, and then tested for a lower magnetic state in r²SCAN, but in the hybrids only at saddles with a narrow gap. \"HSE06, relaxed\" is no single point, but has each structure converged again in HSE06. At each charge DFT relaxed starting structures about the site, and for a full shell that stayed there a learned potential proposed more. The lowest form at the site was taken, which needn't be the lowest in the cell. Where hops were searched, it then settled, step by step, into any lower minimum that it reaches with its electrons kept, either over less than 0.2 eV or, if that minimum is no hop away, by a way no higher than its lowest hop. Values are for the settled form unless they say otherwise. A vacancy lies at that O site of the perfect film which is left over when all O are matched to those by the least movement, so it can move while trapped electrons stay on some of the same metals. An ionised one often settles at another site, and its main level then includes that move. Annealing, which wasn't done, would let an ionised one find lower sites and the glass close up further about it, and so raise its levels. Where no other start held two electrons, some moved metals or an O by 1 to 3 Å to make room for them, and how fast such a form arises is unknown. A hop moves an O or H by over 1.5 Å to another site, or changes what an H is bonded to. It keeps any trapped electrons at every minimum and saddle on its way, and in r²SCAN has a barrier back of at least 0.15 eV. Its barrier is r²SCAN's highest saddle over the start, with no zero-point energy or correction for images. Where it has several, those within 0.1 eV of that one were tested too, and some lower ones, as where its prefactor is large. Its rate adds the waiting time over any of them that lengthens the wait by a quarter or more in some method. An untested one may still be the slowest. A rate is along that one way, and counts no time in any minimum but the start. A hop's end may fall further. A single hop may be undone, so these aren't the activation energies of diffusion. Climbing-image nudged elastic bands (NEBs) ran towards the likeliest neighbouring minima. A saddle was sought at each hump, and any that converged was relaxed down both sides, until saddles, or NEBs with no hump, joined the two ends, or a few rounds had run. The lowest hops found are given, with each sort of end in turn. Rates are from harmonic transition-state theory with quantum modes and no thermal expansion, times Skodje and Truhlar's tunnelling factor for a parabolic barrier. A prefactor is one saddle's rate divided by exp(−barrier/kT), so it includes the zero-point energy, which the barrier leaves out. Every method's rate has r²SCAN's prefactor, in which any other mode within 15 cm⁻¹ of zero counts as 15. The modes are the whole cell's, at the lower cutoff. Structures and charges are r²SCAN's. A metal counts as bonded to O and to H within 2.35 and 2.2 Å for Ga and 2.6 and 2.35 Å for Sn. A bond to O is broken or made if it passes that by 0.15 Å on both sides. Coordinates are in Å from the O, the vacant site, the H or the middle of two H.", "film's_making": "The film is modelled by 6 cubic and periodic cells of 154 atoms, with no surface and no hydrogen of their own. They're fully oxidised (Ga at +3, Sn at +4), so no cation dopes them, and they have no carriers. A learned potential cooled each from a melt, at 30 K/ps from 1,900 to 700 K, at no pressure. Its cations began mixed at random, and cells so small can't show whether they would separate. r²SCAN relaxed the cells to zero pressure, though a cube keeps a shear stress, mostly of 1 to 2 GPa, and aged them: it put a vacancy (neutral, and +2) or a proton at each O, or a hydride beside each metal atom, relaxed, undid that and relaxed again, and kept forms that were over 0.04 eV lower with no O–O or metal–metal bond. A wider search can still find lower ones. A sputtered or ALD film isn't made so, and its structure may differ.", "known_errors": "A random sample of defects was repeated, across some tens of amorphous oxides of In or Sn with various other cations. At the same structures, 55 r²SCAN barriers differed in VASP by 0.04 eV (root mean square; 5% of their mean). Against the RPA at the same structures, 227 barriers differed by 14% of their mean in r²SCAN, 8% in HSE06, 7% in DD-PBE0 and 18% in HISS (root mean squares). On average r²SCAN's were 7% lower, and HISS's 7% higher. The following tests are of the same methods in amorphous In–Ga–Zn oxides, and not in this film. At 34 sites r²SCAN's search was repeated with twice the effort and another seed. Of their 50 lowest barriers, 37 stayed within 0.05 eV. The rest moved by a median of 24%, and three several-fold, mostly as the defect began in another form. At the full cutoff and with opposite finite differences, 12 hops' r²SCAN prefactors moved by 0.08 of a decade (root mean square; 20%), but the harmonic approximation itself wasn't tested. Converged again in cells eight times as large, in r²SCAN at the lower cutoff, 61 barriers moved by 0.10 eV (root mean square; 12% of their mean), and most where the defect rearranges the film widely. Nine more had saddles whose filled level lay over r²SCAN's conduction edge or within 0.3 eV of it, and at least four of those ionised. Even with their electrons kept at the defect, the nine fell by 25% on average (17% in HSE06 at those structures), and two by over 75%. ", "lab_check": "Nothing that this method gives for defects in this film has been checked against measurements. Against six measured amorphous oxides with Sn or Mg, HSE06's gaps were on average 31% too narrow, and HISS's and DD-PBE0's 12 and 15% off (root mean squares). What follows is of the same method in oxides of In, Ga and Zn alone. We found no measured barrier or rate that is known to be this defect's, so these values are unchecked. Models of films' anneals and transistors' drift that were built on like calculations have missed their tests against measurements.", "cell": {"atoms": "Ga28 Sn28 O98", "side_Å": 12.4, "film's_density_g/cm³": 5.95}, "site": "cell 1, site 69 (Sn3), an O that was chosen at random, apart from its cell's others", "charges": [{"charge": "+2", "start": {"vacant_O_site_in_the_perfect_film,_which_isn't_the_chosen_one": {"its_metals_(and_how_many_O_each_has)": "Ga at 1.87 Å (4 O), Sn at 1.98 Å (6 O)", "Bader_charge_e": -1.3, "electron's_potential_energy_over_the_mean_at_O_eV": 0.44}}, "search": "21 relaxations at neighbouring places, 46 NEBs and 50 saddles", "hops": [{"hop": "the vacancy moves", "saddles_on_the_way": 4, "at_the_highest": "a rearrangement on the way", "film's_change": {"furthest_move": "O by 2.86 Å", "move_over_0.5_Å": "10 O, 2 Ga and 1 Sn", "bonds_broken": "5 Ga–O and 6 Sn–O", "bonds_made": "3 Ga–O and 5 Sn–O"}, "saddle": {"its_unstable_mode_moves_most": "Ga", "moving_O's_metals": "Ga at 1.95 Å (5 O), Sn at 1.97 Å (6 O)", "atoms_within_3.5_Å_of_the_moving_O_xyz": "O 0.00 0.00 0.00; Ga -0.65 -0.88 1.61; Sn -1.29 1.33 -0.67; Ga 1.50 0.63 -1.86; O -2.34 -0.38 -1.40; O -0.04 1.39 -2.40; O -0.35 0.60 2.74; O -1.64 -2.20 0.74; O -0.11 2.86 0.10; Ga -1.69 -2.09 -1.07; O 0.04 -2.48 -1.56; O 0.99 -1.46 2.34; O 2.59 1.60 -0.69; O -2.40 1.61 1.21; O 2.16 -0.94 -2.45; Ga 1.73 2.97 0.36", "imaginary_wavenumber_cm⁻¹": 139}, "end": {"metals_about_the_emptied_site": "Sn3"}, "end_over_the_start_eV": {"r²SCAN": 0.04, "HSE06": 0.0, "DD-PBE0": 0.01, "HISS": 0.0, "HSE06, relaxed": 0.08}, "barrier_eV": {"r²SCAN": 0.59, "HSE06": 0.67, "DD-PBE0": 0.7, "HISS": 0.81, "HSE06, relaxed": 0.76}, "barrier's_range_across_methods": {"eV": 0.22, "percent_of_their_mean": 32}, "zero-point_change_eV": -0.01, "rates": {"100 °C": {"prefactor_THz": 0.37, "log10_of_the_rate_per_second": {"r²SCAN": 3.7, "HSE06": 2.5, "DD-PBE0": 2.1, "HISS": 0.6, "HSE06, relaxed": 1.3}, "range_in_decades": 3.0}, "250 °C": {"prefactor_THz": 0.32, "log10_of_the_rate_per_second": {"r²SCAN": 5.9, "HSE06": 5.0, "DD-PBE0": 4.8, "HISS": 3.7, "HSE06, relaxed": 4.2}, "range_in_decades": 2.2}, "400 °C": {"prefactor_THz": 0.3, "log10_of_the_rate_per_second": {"r²SCAN": 7.1, "HSE06": 6.4, "DD-PBE0": 6.2, "HISS": 5.4, "HSE06, relaxed": 5.8}, "range_in_decades": 1.7}}}, {"hop": "the vacancy moves", "saddles_on_the_way": 3, "at_the_highest": "a rearrangement on the way", "film's_change": {"furthest_move": "O by 2.86 Å", "move_over_0.5_Å": "7 O and 2 Sn", "bonds_broken": "1 Ga–O and 6 Sn–O", "bonds_made": "1 Ga–O and 6 Sn–O"}, "saddle": {"its_unstable_mode_moves_most": "O", "moving_O's_metals": "Sn at 1.94 Å (5 O), Sn at 1.95 Å (6 O)", "atoms_within_3.5_Å_of_the_moving_O_xyz": "O 0.00 0.00 0.00; Sn -1.79 0.45 0.60; Sn 1.73 0.84 0.29; O -2.28 -1.27 -0.49; O 2.56 -0.93 -0.63; O 0.07 -2.92 -0.07; O 1.49 0.54 2.51; O 1.07 2.74 0.69; O -1.59 0.02 2.58; O 1.86 1.86 -1.59; Ga -1.24 -2.52 -1.30; Sn 0.31 -2.41 1.98; O -1.98 2.35 1.24; O 2.22 -1.87 1.83", "imaginary_wavenumber_cm⁻¹": 67}, "end": {"metals_about_the_emptied_site": "Sn2"}, "end_over_the_start_eV": {"r²SCAN": 0.75, "HSE06": 0.68, "DD-PBE0": 0.66, "HISS": 0.55, "HSE06, relaxed": 0.78}, "barrier_eV": {"r²SCAN": 1.07, "HSE06": 0.97, "DD-PBE0": 0.94, "HISS": 0.82, "HSE06, relaxed": 1.06}, "barrier's_range_across_methods": {"eV": 0.24, "percent_of_their_mean": 25}, "zero-point_change_eV": 0.05, "rates": {"100 °C": {"prefactor_THz": 0.1, "log10_of_the_rate_per_second": {"r²SCAN": -3.4, "HSE06": -2.0, "DD-PBE0": -1.7, "HISS": -0.1, "HSE06, relaxed": -3.3}, "range_in_decades": 3.3}, "250 °C": {"prefactor_THz": 0.13, "log10_of_the_rate_per_second": {"r²SCAN": 0.8, "HSE06": 1.8, "DD-PBE0": 2.1, "HISS": 3.2, "HSE06, relaxed": 1.0}, "range_in_decades": 2.4}, "400 °C": {"prefactor_THz": 0.15, "log10_of_the_rate_per_second": {"r²SCAN": 3.2, "HSE06": 4.0, "DD-PBE0": 4.2, "HISS": 5.0, "HSE06, relaxed": 3.3}, "range_in_decades": 1.8}}}, {"hop": "the vacancy moves", "saddles_on_the_way": 1, "film's_change": {"furthest_move": "O by 1.82 Å", "move_over_0.5_Å": "4 O and 1 Ga", "bonds_broken": "2 Ga–O and 3 Sn–O", "bonds_made": "1 Ga–O and 3 Sn–O"}, "saddle": {"its_unstable_mode_moves_most": "O", "moving_O's_metals": "Sn at 1.94 Å (5 O), Sn at 2.06 Å (6 O)", "atoms_within_3.5_Å_of_the_moving_O_xyz": "O 0.00 0.00 0.00; Sn 1.44 -1.30 0.10; Sn -1.93 -0.17 0.68; O -1.88 1.86 0.19; O -1.71 -1.14 -1.75; O -0.67 -0.61 2.63; O 2.81 0.24 0.41; O 0.33 -2.77 -1.01; O -1.75 -2.25 0.88; Sn -0.45 -0.06 -2.98; O 1.09 2.80 -0.52; O -0.89 1.79 -2.31; O 1.17 -2.46 1.72; O 1.73 0.80 -2.66; Sn 0.51 0.86 3.18; Sn 2.74 1.73 -1.08; O 1.85 1.99 2.18; Ga -0.59 -2.54 2.30", "imaginary_wavenumber_cm⁻¹": 78}, "end": {"metals_about_the_emptied_site": "GaSn2"}, "end_over_the_start_eV": {"r²SCAN": 0.46, "HSE06": 0.52, "DD-PBE0": 0.54, "HISS": 0.63, "HSE06, relaxed": 0.58}, "barrier_eV": {"r²SCAN": 1.19, "HSE06": 1.2, "DD-PBE0": 1.21, "HISS": 1.26, "HSE06, relaxed": 1.27}, "barrier's_range_across_methods": {"eV": 0.08, "percent_of_their_mean": 6}, "zero-point_change_eV": 0.0, "rates": {"100 °C": {"prefactor_THz": 4.6, "log10_of_the_rate_per_second": {"r²SCAN": -3.4, "HSE06": -3.6, "DD-PBE0": -3.7, "HISS": -4.3, "HSE06, relaxed": -4.5}, "range_in_decades": 1.0}, "250 °C": {"prefactor_THz": 4.9, "log10_of_the_rate_per_second": {"r²SCAN": 1.2, "HSE06": 1.1, "DD-PBE0": 1.0, "HISS": 0.6, "HSE06, relaxed": 0.5}, "range_in_decades": 0.7}, "400 °C": {"prefactor_THz": 5.0, "log10_of_the_rate_per_second": {"r²SCAN": 3.8, "HSE06": 3.7, "DD-PBE0": 3.6, "HISS": 3.3, "HSE06, relaxed": 3.2}, "range_in_decades": 0.6}}}]}, {"charge": "0", "start": {"vacant_O_site_in_the_perfect_film,_which_isn't_the_chosen_one": {"its_metals_(and_how_many_O_each_has)": "Sn at 2.01 Å (5 O), Sn at 2.07 Å (5 O), Sn at 2.23 Å (6 O)", "Bader_charge_e": -1.28, "electron's_potential_energy_over_the_mean_at_O_eV": -0.58}, "trapped_electrons": {"of_the_highest_filled_level": "Sn with 3 O has 27% (and gains 0.98 e)"}}, "search": "23 relaxations at neighbouring places, 29 NEBs and 38 saddles", "ionising": "It can give electrons to the conduction band. In r²SCAN the lowest such way found has its top 1.41 eV over the start. That is only an upper bound, and has no rate, since the band lies well over its true edge at this k-point.", "hops": [{"hop": "the vacancy moves", "saddles_on_the_way": 1, "film's_change": {"furthest_move": "O by 1.90 Å", "move_over_0.5_Å": "5 O, 2 Ga and 3 Sn", "bonds_broken": "4 Ga–O and 1 Sn–O", "bonds_made": "3 Sn–O"}, "saddle": {"its_unstable_mode_moves_most": "Sn", "moving_O's_metals": "Sn at 2.05 Å (5 O), Sn at 2.11 Å (4 O), Sn at 2.17 Å (5 O)", "atoms_within_3.5_Å_of_the_moving_O_xyz": "O 0.00 0.00 0.00; Sn -1.97 0.31 -0.49; Sn 1.29 1.08 -1.26; Sn 0.67 -2.01 0.45; O 0.63 -1.25 2.36; O -2.21 -1.79 -0.11; O -1.62 -0.59 -2.32; O 0.28 -2.48 -1.57; O 2.35 1.17 1.50; Ga 1.24 0.47 2.79; O 0.05 2.36 -2.25; O 0.37 3.04 1.14; O -2.14 2.44 -0.67; O 1.35 0.31 -3.14", "imaginary_wavenumber_cm⁻¹": 66}, "end": {"trapped_electrons": {"of_the_highest_filled_level": "Sn with 4 O has 21% (and gains 0.72 e), Sn with 5 O has 12% (and gains 0.39 e)", "closest_of_those_metals": "Sn–Sn at 2.95 Å, against 3.27 in the perfect film"}, "metals_about_the_emptied_site": "GaSn2"}, "end_over_the_start_eV": {"r²SCAN": 0.39, "HSE06": 0.27, "DD-PBE0": 0.25, "HISS": 0.23, "HSE06, relaxed": 0.27}, "barrier_eV": {"r²SCAN": 0.69, "HSE06": 0.89, "DD-PBE0": 1.02, "HISS": 1.39, "HSE06, relaxed": 0.9}, "barrier's_range_across_methods": {"eV": 0.69, "percent_of_their_mean": 71}, "zero-point_change_eV": -0.06, "rates": {"100 °C": {"prefactor_THz": 74.0, "log10_of_the_rate_per_second": {"HSE06": 1.9, "DD-PBE0": 0.1, "HISS": -4.9, "HSE06, relaxed": 1.7}, "range_in_decades": 6.8}, "250 °C": {"prefactor_THz": 57.0, "log10_of_the_rate_per_second": {"HSE06": 5.2, "DD-PBE0": 3.9, "HISS": 0.4, "HSE06, relaxed": 5.1}, "range_in_decades": 4.8}, "400 °C": {"prefactor_THz": 51.0, "log10_of_the_rate_per_second": {"HSE06": 7.1, "DD-PBE0": 6.1, "HISS": 3.3, "HSE06, relaxed": 6.9}, "range_in_decades": 3.8}}, "notes": ["At the saddle, in r²SCAN, the highest filled level lies over the conduction edge or within 0.3 eV of it, so in a larger cell the band may take its electrons."]}], "notes": ["The search went on past any minimum in which its electrons stayed on the same two metals, or in the same lone pair of a Sn, Sb or Ge, and counted that as its own site."]}], "note_on_the_runs": "A run of rough relaxations has up to four, with the time of all and the steps of the longest.", "run_times": ["rough r²SCAN relaxations of a search, in our DFT code, 16 runs (153 atoms): 101 to 875 s each on 4 vCPUs (AMD EPYC, Intel Xeon).", "rough r²SCAN bands, with their saddles and descents, in our DFT code, 75 runs (153 atoms): 141 to 5,363 s each on 4 vCPUs (AMD EPYC, Intel Xeon).", "r²SCAN saddle search and single point, in our DFT code, 5 runs (153 atoms): 161 to 357 s each on 8 vCPUs (AMD EPYC).", "single points in HSE06, DD-PBE0, HISS, with the search for lower states, in our DFT code, 8 runs (153 atoms): 37 to 130 s each on one H100.", "HSE06 saddle search and single point, in our DFT code, 4 runs (153 atoms): 26 to 39 s each on one H100.", "r²SCAN relaxation and single point, in our DFT code, 4 runs (153 atoms): 141 to 247 s each on 8 vCPUs (AMD EPYC).", "HSE06 relaxation and single point, in our DFT code, 4 runs (153 atoms): 20 to 26 s each on one H100.", "the whole cell's rough r²SCAN force constants, by finite differences, in our DFT code, 6 runs (153 atoms): 130 to 189 s each on one H100."]}